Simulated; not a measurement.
{"formula": "Na3Al2As3", "space_group": "Cmcm", "property": "band gap", "method": {"name": "HSE06, without phonons or spin–orbit coupling, but for the values that name the coupling", "program": "dft", "known_error": "In our tests on 150 semiconductors to which it gave 1 to 4 eV, HSE06 missed the measured gap by 0.3 eV on average, and was up to about 1 eV too narrow in ionic ones."}, "notes": ["Coordinates of k are in the reciprocal axes of the conventional cell."], "structure": {"cell": {"a": 17.953, "b": 6.938, "c": 6.002}, "sites": [["Na", "4c", 0, 0.1229, 0.25], ["Na", "8g", 0.1865, 0.8502, 0.25], ["Al", "8e", 0.4131, 0, 0], ["As", "4c", 0, 0.6987, 0.25], ["As", "8g", 0.152, 0.2827, 0.25]], "relaxed_in": "r²SCAN", "starting_structure": "a guess, made by putting other elements into another crystal's structure, and relaxing or resizing it with learned potentials"}, "values": {"band_gap_eV": 2.05, "gap_type": "direct", "valence_top_at": "zone-boundary point k = (1, 0, 0)", "conduction_bottom_at": "zone-boundary point k = (1, 0, 0)", "least_direct_gap_eV": 2.05, "band_gap_with_spin_orbit_eV": 2.05}, "ground_state": {"method": "r²SCAN", "program": "dft", "energy_above_hull_meV_per_atom": 0, "band_gap_eV": 1.83, "magnetic_order": "none"}, "notes_on_the_results": {"notes": ["Spin–orbit coupling doesn't change the gap in r²SCAN on this structure, and so is taken not to change HSE06's."]}, "run_times": {"this_property": ["HSE06 single point with band energies (16 atoms, 32 k-points, bands at 3 k-points): 33 s on 16 vCPUs (Intel Xeon).", "r²SCAN+SOC single point with band energies (16 atoms, 24 k-points, with a search for the band edges over many further k-points): 33 s on 16 vCPUs (Intel Xeon).", "Together these used 18 vCPU-minutes.", "Of these, the runs added for a study of the band edges with spin–orbit coupling (methods run: r²SCAN+SOC) used 8.8 vCPU-minutes.", "A calculation may also rest on runs that weren't added for it."]}}